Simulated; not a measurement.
{"series": "Ordered monolayers: R = benzyl; bare Co(0001); 4.76 molecules per nm²", "what_changes": "the head", "about": "These values are gathered from the members' own records, and the series may have further members that aren't given here. A pair of members is compared in the methods that have both. The methods disagree on it if two put it in opposite orders, each by more than any stated margin, and it's otherwise too close to tell if one is within that margin. Signs are counted likewise. A percentage is null where the mean size is within the margin. Agreement between methods doesn't show that they're right.", "quantities": [{"quantity": "the energy of the equation, per molecule, in eV", "methods_and_checks": ["Plane-wave PAW DFT in VASP 6.6.1, at 0 K with no vibrations. rev-vdW-DF2 relaxed the structures, and r²SCAN+rVV10, optB88-vdW and BEEF-vdW are single points on those. These calculations missed our marks against measured monolayers, as their changes of work function are off by 69 to 87%, mostly too negative, and their energies are unchecked. A second, harder search of 55 random layers found a packing over 0.1 eV lower for 3 of them, by up to 0.3 eV (16%). It moved their changes of work function, which depend strongly on the packing, by about 0.14 eV (12%) on average, and by up to 1.6 eV."], "members": [{"member": "R–COOH → RCOO* + ½ H₂", "rev-vdW-DF2": -1.4, "r²SCAN+rVV10": -1.51, "optB88-vdW": -1.66, "BEEF-vdW": -0.85}, {"member": "R–PO(OH)₂ → RPO₃H* + ½ H₂", "rev-vdW-DF2": -2.16, "r²SCAN+rVV10": -2.34, "optB88-vdW": -2.45, "BEEF-vdW": -1.43}], "agreement": {"margin": 0.1, "all methods": {"on_each_member's_sign": {"agree": 2, "disagree": 0}, "on_each_pair's_order": {"agree": 1, "disagree": 0}}, "r²SCAN+rVV10 against rev-vdW-DF2": {"on_each_member's_sign": {"agree": 2, "disagree": 0}, "on_each_pair's_order": {"agree": 1, "disagree": 0}, "mean_difference": -0.145, "mean_absolute_difference_as_percent_of_the_mean_size": 8.1, "mean_absolute_difference_in_changes_between_members_as_percent_of_their_mean_size": 9.2}, "optB88-vdW against rev-vdW-DF2": {"on_each_member's_sign": {"agree": 2, "disagree": 0}, "on_each_pair's_order": {"agree": 1, "disagree": 0}, "mean_difference": -0.275, "mean_absolute_difference_as_percent_of_the_mean_size": 15.4, "mean_absolute_difference_in_changes_between_members_as_percent_of_their_mean_size": 3.9}, "BEEF-vdW against rev-vdW-DF2": {"on_each_member's_sign": {"agree": 2, "disagree": 0}, "on_each_pair's_order": {"agree": 1, "disagree": 0}, "mean_difference": 0.64, "mean_absolute_difference_as_percent_of_the_mean_size": 36.0, "mean_absolute_difference_in_changes_between_members_as_percent_of_their_mean_size": 23.7}}}, {"quantity": "the change of work function, in eV", "methods_and_checks": ["Plane-wave PAW DFT in VASP 6.6.1, at 0 K with no vibrations. rev-vdW-DF2 relaxed the structures, and r²SCAN+rVV10, optB88-vdW and BEEF-vdW are single points on those. These calculations missed our marks against measured monolayers, as their changes of work function are off by 69 to 87%, mostly too negative, and their energies are unchecked. A second, harder search of 55 random layers found a packing over 0.1 eV lower for 3 of them, by up to 0.3 eV (16%). It moved their changes of work function, which depend strongly on the packing, by about 0.14 eV (12%) on average, and by up to 1.6 eV."], "members": [{"member": "R–COOH → RCOO* + ½ H₂", "rev-vdW-DF2": -1.36, "r²SCAN+rVV10": -1.4, "optB88-vdW": -1.29, "BEEF-vdW": -1.17}, {"member": "R–PO(OH)₂ → RPO₃H* + ½ H₂", "rev-vdW-DF2": -1.54, "r²SCAN+rVV10": -1.55, "optB88-vdW": -1.47, "BEEF-vdW": -1.37}], "agreement": {"margin": 0.3, "all methods": {"on_each_member's_sign": {"agree": 2, "disagree": 0}, "on_each_pair's_order": {"agree": 0, "disagree": 0, "too_close_to_tell": 1}}, "r²SCAN+rVV10 against rev-vdW-DF2": {"on_each_member's_sign": {"agree": 2, "disagree": 0}, "on_each_pair's_order": {"agree": 0, "disagree": 0, "too_close_to_tell": 1}, "mean_difference": -0.025, "mean_absolute_difference_as_percent_of_the_mean_size": 1.7, "mean_absolute_difference_in_changes_between_members_as_percent_of_their_mean_size": null}, "optB88-vdW against rev-vdW-DF2": {"on_each_member's_sign": {"agree": 2, "disagree": 0}, "on_each_pair's_order": {"agree": 0, "disagree": 0, "too_close_to_tell": 1}, "mean_difference": 0.07, "mean_absolute_difference_as_percent_of_the_mean_size": 4.8, "mean_absolute_difference_in_changes_between_members_as_percent_of_their_mean_size": null}, "BEEF-vdW against rev-vdW-DF2": {"on_each_member's_sign": {"agree": 2, "disagree": 0}, "on_each_pair's_order": {"agree": 0, "disagree": 0, "too_close_to_tell": 1}, "mean_difference": 0.18, "mean_absolute_difference_as_percent_of_the_mean_size": 12.4, "mean_absolute_difference_in_changes_between_members_as_percent_of_their_mean_size": null}}}]}